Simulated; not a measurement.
{"formula": "RbAs2S4", "space_group": "P-1", "property": "band gap", "method": {"name": "HSE06, without phonons or spin–orbit coupling, but for the values that name the coupling", "program": "dft", "known_error": "In our tests on 150 semiconductors to which it gave 1 to 4 eV, HSE06 missed the measured gap by 0.3 eV on average, and was up to about 1 eV too narrow in ionic ones."}, "notes": ["HSE06's band edges were sought on its k-mesh, at points where the ground state's bands lie at or near their edges, and where its own levels pointed to a narrower gap. So a place that symmetry doesn't fix is usually taken from those bands, and is only rough.", "Coordinates of k are in the reciprocal axes of the conventional cell."], "structure": {"cell": {"a": 6.223, "b": 6.363, "c": 9.134, "alpha": 88.96, "beta": 98.71, "gamma": 103.21}, "sites": [["Rb", "2i", 0.1536, 0.3123, 0.4235], ["As", "2i", 0.1747, 0.3504, 0.9432], ["As", "2i", 0.4113, 0.8929, 0.1872], ["S", "2i", 0.0705, 0.8105, 0.2644], ["S", "2i", 0.1551, 0.6925, 0.9055], ["S", "2i", 0.4248, 0.9148, 0.5855], ["S", "2i", 0.4723, 0.4124, 0.7684]], "relaxed_in": "r²SCAN+rVV10", "starting_structure": "a guess, made by putting other elements into another crystal's structure, and relaxing or resizing it with learned potentials"}, "values": {"band_gap_eV": 2.47, "gap_type": "indirect", "valence_top_at": "zone-boundary point k = (0, 0, 0.5)", "conduction_bottom_at": "zone-boundary point k = (0.5, −0.5, 0)", "least_direct_gap_eV": 2.76, "least_direct_gap_at": "near k = (0.29, −0.51, 0.42)", "band_gap_with_spin_orbit_eV": 2.47}, "ground_state": {"method": "r²SCAN+rVV10", "program": "dft", "energy_above_hull_meV_per_atom": 4, "band_gap_eV": 1.85, "magnetic_order": "none"}, "notes_on_the_results": {"notes": ["Spin–orbit coupling doesn't change the gap in r²SCAN on this structure, and so is taken not to change HSE06's."]}, "run_times": {"this_property": ["HSE06 single point with band energies (14 atoms, 32 k-points, bands at 9 k-points): 18 s on 16 vCPUs (AMD EPYC).", "r²SCAN single point (14 atoms, 32 k-points): 11 s on 4 vCPUs (Intel Xeon).", "r²SCAN single point (14 atoms, 120 k-points): 7 s on 16 vCPUs (AMD EPYC).", "r²SCAN single point with band energies, 3 runs (14 atoms, 32 k-points): from 6 s (bands at 60 k-points) to 15 s (bands at 131 k-points) on 16 vCPUs (AMD EPYC), summing to 29 s.", "r²SCAN+SOC single point with band energies (14 atoms, 32 k-points, with a search for the band edges over many further k-points): 47 s on 16 vCPUs (Intel Xeon).", "Together these used 28 vCPU-minutes.", "Of these, the runs added for a study of the band edges with spin–orbit coupling (methods run: r²SCAN, r²SCAN+SOC) used 23 vCPU-minutes.", "A calculation may also rest on runs that weren't added for it."]}}